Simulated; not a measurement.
{"series": "Paramagnetic defects on a site of Si in SiGe, ordered as zinc blende (the real alloy is random), at the charge +1", "what_changes": "what is there (a small v is a vacancy)", "about": "These values are gathered from the members' own records, and the series may have further members that aren't given here. A pair of members is compared in the methods that have both. The methods disagree on it if two put it in opposite orders, each by more than any stated margin, and it's otherwise too close to tell if one is within that margin. Signs are counted likewise. A percentage is null where the mean size is within the margin. Agreement between methods doesn't show that they're right.", "quantities": [{"quantity": "the principal hyperfine coupling of ⁷³Ge, for the shell and along the axis where it's largest in HSE06, in MHz", "methods_and_checks": ["These are calculated by DFT in VASP, in HSE06, a dielectric-dependent PBE0, r²SCAN and PBEsol, all at HSE06's static structure, with no spin–orbit coupling. Even in the hybrids, a small isotropic part can be off by tens of per cent or more for that reason, as each record's tests on radicals show. Each cell has one k-point. For the same spin density a coupling goes as 1/S. Against measured couplings, HSE06's median error in size was 7% for nuclei other than transition-metal guests' own, which passed our check, and 39% for those, which missed it: d³ and d⁵ ions were too small, and the d⁷ and d⁸ ions of Co, Ni and Cu too large."], "members": [{"member": "Ag_Si, S = 1", "HSE06": -38.5, "DD-PBE0": -31.5, "r²SCAN": -34.6, "PBEsol": -27.1}, {"member": "Au_Si, S = 1", "note": "another state is close; its own record has a further note. In PBEsol this coupling differs between the one k-point and a mesh by 21% of the larger.", "DD-PBE0": -17.0, "r²SCAN": -19.3, "PBEsol": -14.4}, {"member": "Hg_Si, S = 3/2", "note": "another state is close; its one k-point may be rough; its spin is spread widely. In PBEsol this coupling differs between the one k-point and a mesh by 21% of the larger.", "HSE06": -13.3, "DD-PBE0": -10.5, "r²SCAN": -12.0, "PBEsol": -9.0}, {"member": "Mn_Si, S = 1", "note": "has opposed spins", "HSE06": 30.9, "DD-PBE0": 23.2, "r²SCAN": 25.4, "PBEsol": 19.7}, {"member": "Ni_Si, S = 1/2", "note": "its own record has a further note; the PAW file's error in its metal's a is large. The energy changes little in HSE06 as the spin is shared otherwise among its atoms, so a real centre may share it otherwise, or show an average. In PBEsol this coupling differs between the one k-point and a mesh by 34% of the larger.", "HSE06": -29.7, "DD-PBE0": -20.5, "r²SCAN": -22.2, "PBEsol": -16.5}, {"member": "Pd_Si, S = 1/2", "note": "its own record has a further note. The energy changes little in HSE06 as the spin is shared otherwise among its atoms, so a real centre may share it otherwise, or show an average. In PBEsol this coupling differs between the one k-point and a mesh by 24% of the larger.", "HSE06": -28.4, "DD-PBE0": -22.9, "r²SCAN": -25.7, "PBEsol": -18.9}, {"member": "Pt_Si, S = 1/2", "note": "its own record has a further note; the PAW file's error in its metal's a is large. The energy changes little in HSE06 as the spin is shared otherwise among its atoms, so a real centre may share it otherwise, or show an average. In PBEsol this coupling differs between the one k-point and a mesh by 35% of the larger.", "HSE06": -19.4, "DD-PBE0": -16.0, "r²SCAN": -18.2, "PBEsol": -13.0}, {"member": "Re_Si, S = 1", "note": "no value for PBEsol, whose state differs from HSE06's", "HSE06": 14.9, "DD-PBE0": 11.5, "r²SCAN": 11.7}, {"member": "S_Si, S = 1/2", "note": "its own record has a further note", "HSE06": -29.2, "DD-PBE0": -26.8, "r²SCAN": -30.0, "PBEsol": -23.7}, {"member": "Se_Si, S = 1/2", "HSE06": -26.4, "DD-PBE0": -23.6, "r²SCAN": -26.8, "PBEsol": -20.8}, {"member": "v_Si, S = 1/2", "note": "its one k-point may be rough. In PBEsol this coupling differs between the one k-point and a mesh by 49% of the larger."}]}, {"quantity": "the principal hyperfine coupling of ²⁹Si, for the shell and along the axis where it's largest in HSE06, in MHz", "methods_and_checks": ["These are calculated by DFT in VASP, in HSE06, a dielectric-dependent PBE0, r²SCAN and PBEsol, all at HSE06's static structure, with no spin–orbit coupling. Even in the hybrids, a small isotropic part can be off by tens of per cent or more for that reason, as each record's tests on radicals show. Each cell has one k-point. For the same spin density a coupling goes as 1/S. Against measured couplings, HSE06's median error in size was 7% for nuclei other than transition-metal guests' own, which passed our check, and 39% for those, which missed it: d³ and d⁵ ions were too small, and the d⁷ and d⁸ ions of Co, Ni and Cu too large."], "members": [{"member": "Ag_Si, S = 1", "note": "In PBEsol this coupling differs between the one k-point and a mesh by 22% of the larger.", "HSE06": -6.63, "DD-PBE0": -6.4, "r²SCAN": -8.48, "PBEsol": -6.51}, {"member": "Au_Si, S = 1", "note": "another state is close; its own record has a further note. In PBEsol this coupling differs between the one k-point and a mesh by 23% of the larger.", "HSE06": -7.8, "DD-PBE0": -7.63, "r²SCAN": -10.0, "PBEsol": -7.56}, {"member": "Hg_Si, S = 3/2", "note": "another state is close; its one k-point may be rough; its spin is spread widely", "HSE06": -3.09, "DD-PBE0": -3.04, "r²SCAN": -3.95, "PBEsol": -3.28}, {"member": "Mn_Si, S = 1", "note": "has opposed spins. In PBEsol this coupling differs between the one k-point and a mesh by 22% of the larger.", "HSE06": -8.63, "DD-PBE0": -8.14, "r²SCAN": -6.94, "PBEsol": -7.49}, {"member": "Ni_Si, S = 1/2", "note": "its own record has a further note; the PAW file's error in its metal's a is large. The energy changes little in HSE06 as the spin is shared otherwise among its atoms, so a real centre may share it otherwise, or show an average. In PBEsol this coupling differs between the one k-point and a mesh by 20% of the larger.", "HSE06": -15.5, "DD-PBE0": -13.1, "r²SCAN": -15.7, "PBEsol": -12.4}, {"member": "Pd_Si, S = 1/2", "note": "its own record has a further note. The energy changes little in HSE06 as the spin is shared otherwise among its atoms, so a real centre may share it otherwise, or show an average. In PBEsol this coupling differs between the one k-point and a mesh by 21% of the larger.", "HSE06": -13.7, "DD-PBE0": -12.9, "r²SCAN": -15.7, "PBEsol": -12.2}, {"member": "Pt_Si, S = 1/2", "note": "its own record has a further note; the PAW file's error in its metal's a is large. The energy changes little in HSE06 as the spin is shared otherwise among its atoms, so a real centre may share it otherwise, or show an average. In PBEsol this coupling differs between the one k-point and a mesh by 27% of the larger.", "HSE06": -13.8, "DD-PBE0": -13.2, "r²SCAN": -16.0, "PBEsol": -12.3}, {"member": "Re_Si, S = 1", "note": "no value for PBEsol, whose state differs from HSE06's", "HSE06": -16.0, "DD-PBE0": -16.9, "r²SCAN": -18.5}, {"member": "S_Si, S = 1/2", "note": "its own record has a further note", "HSE06": -14.3, "DD-PBE0": -14.6, "r²SCAN": -15.0, "PBEsol": -14.9}, {"member": "Se_Si, S = 1/2", "HSE06": -14.5, "DD-PBE0": -14.6, "r²SCAN": -15.1, "PBEsol": -14.9}, {"member": "v_Si, S = 1/2", "note": "its one k-point may be rough. In PBEsol this coupling differs between the one k-point and a mesh by 15% of the larger."}]}]}